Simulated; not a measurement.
{"subject": "Segregation of Hf to the Σ5 (210)[001] symmetric tilt boundary of Mo (bcc)", "series": ["Guests at the Σ5 (210)[001] symmetric tilt boundary of Mo (bcc), in which the guest changes", "Hf at the grain boundaries of Mo (bcc), in which the boundary changes", "Hf at the Σ5 (210)[001] symmetric tilt boundary of bcc metals, in which the host changes"], "method": "Plane-wave PAW r²SCAN, at a cutoff of 450 eV, with no spin–orbit coupling, zero-point energy or entropy. The periodic cell has 146 sites and one guest for every 0.89 nm² of the boundary, 7.0 Å from its images. Its size is fixed, and its second boundary, whose atoms are held, is 13.1 Å away. The learned potential PET-MAD proposed forms at the boundary from 38 starts. r²SCAN relaxed 7 of those forms, mostly the likeliest to be lowest. The perfect crystal, in a cell of 128 sites, was searched likewise. The starts had the guest both on sites and in holes, and an atom that it replaces goes to the perfect crystal. A guest beside a vacancy wasn't tried, and a large one may lie lower there. Relaxations ran to 0.015 eV/Å, looser than the program's default, on 4 k-points with a Gaussian smearing of 0.25 eV. Each energy is a single point on 24 k-points, at a smearing of 0.15 eV, with a search for lower electronic states, extrapolated to no smearing. In those the program solves a few k-points and interpolates to the rest, which isn't its default, and the search's trials take a coarser mesh. The other cells' meshes are about as dense. The other methods are such single points on r²SCAN's lowest structures, scaled to their own volume of Mo: PBEsol (300 eV, lengths × 0.9932) and RPBE (300 eV, lengths × 1.008). Neighbours are an element's atoms up to 1.25 times as far as its nearest. A segregation energy is a form's energy less that of the guest's lowest form in the perfect crystal, so a negative one means that the boundary binds it. Whether the guest would dissolve or precipitate isn't tested.", "known_errors": "In our tests on 14 cases in metals, twice the area moved the lowest segregation energy by 0.04 eV on average (6% of the mean size, and at most 0.20 eV), and the change in the work of separation by 0.05 eV on average (5% of the mean size, and at most 0.39 eV). Harder searches on other potentials found a form over 0.05 eV lower, in the bulk or at the boundary, in none of 40 random cases, and on the faces in 1 of 40.", "lab_check": "This sort missed its lab check, of segregation energies in metals. Differences between guests' enthalpies in one metal were off by 0.43 eV, or 139% of their measured size. The median of three of our higher-energy boundaries stood for a polycrystal. Ours is the lowest site's energy at 0 K, while a measurement is made hot, and averages over many sites.", "clean_boundary": {"method": "r²SCAN", "crystal": "bcc", "sigma": 5, "disorientation_deg": 36.87, "energy_J_m2": 2.16, "excess_volume_A": 0.24, "work_of_separation_J_m2": 4.6, "roomiest_hole_radius_A": 2.07, "roomiest_hole_radius_in_the_bulk_A": 1.76, "repeat_in_coincidence_cells": 4, "found_by": "A search of 8,089 trials on interatomic potentials, ranked by the learned PET-MAD, varied the grains' slide, the boundary's number of atoms and its repeat, at the crystal's composition. r²SCAN relaxed the lowest candidates, and this is the lowest of those that ended soundly, or the simplest that ties with it. Another form lies within 3% of its energy."}, "in_the_perfect_crystal": [{"form": "in place of Mo", "r²SCAN": {"site_without_the_guest": {"neighbours": "14 Mo at a mean 2.91 Å", "Voronoi_volume_A3": 15.6}, "guest_to_neighbours_A": {"Mo": [2.78, 2.78, 2.78, 2.78, 2.78, 2.78, 2.78, 2.78, 3.16, 3.16, 3.16, 3.16, 3.16, 3.16]}, "guest_Voronoi_volume_A3": 16.3, "largest_move_of_the_host_A": 0.05, "guest_Bader_charge_e": 1.18}}], "at_the_boundary": [{"form": "in place of Mo, 1.4 Å from the plane (the roomiest site)", "such_places_per_nm2": 2.25, "r²SCAN": {"site_without_the_guest": {"neighbours": "15 Mo at a mean 3.06 Å", "Voronoi_volume_A3": 18.1}, "guest_to_neighbours_A": {"Mo": [2.82, 2.86, 2.86, 2.87, 2.99, 3.02, 3.05, 3.12, 3.16, 3.17, 3.24, 3.24, 3.27, 3.36, 3.4]}, "guest_Voronoi_volume_A3": 19.0, "largest_move_of_the_host_A": 0.11, "guest_Bader_charge_e": 1.31, "segregation_energy_eV": -0.57}}, {"form": "in place of Mo, 1.4 Å from the plane", "such_places_per_nm2": 2.25, "r²SCAN": {"site_without_the_guest": {"neighbours": "14 Mo at a mean 3.03 Å", "Voronoi_volume_A3": 17.8}, "guest_to_neighbours_A": {"Mo": [2.81, 2.86, 2.86, 2.87, 2.98, 3.03, 3.05, 3.12, 3.16, 3.17, 3.24, 3.25, 3.26, 3.36, 3.4]}, "guest_Voronoi_volume_A3": 19.0, "largest_move_of_the_host_A": 0.44, "guest_Bader_charge_e": 1.31, "segregation_energy_eV": -0.54}}, {"form": "in place of Mo, 1.5 Å from the plane", "such_places_per_nm2": 2.25, "r²SCAN": {"site_without_the_guest": {"neighbours": "14 Mo at a mean 3.01 Å", "Voronoi_volume_A3": 17.5}, "guest_to_neighbours_A": {"Mo": [2.77, 2.79, 2.79, 2.85, 2.86, 2.99, 3.01, 3.19, 3.21, 3.23, 3.23, 3.25, 3.34, 3.39]}, "guest_Voronoi_volume_A3": 18.7, "largest_move_of_the_host_A": 0.18, "guest_Bader_charge_e": 1.31, "segregation_energy_eV": -0.53}}, {"form": "in place of Mo, 1.5 Å from the plane", "such_places_per_nm2": 2.25, "r²SCAN": {"site_without_the_guest": {"neighbours": "14 Mo at a mean 3.02 Å", "Voronoi_volume_A3": 17.6}, "guest_to_neighbours_A": {"Mo": [2.78, 2.8, 2.8, 2.84, 2.87, 3.0, 3.03, 3.19, 3.2, 3.21, 3.25, 3.25, 3.36, 3.4]}, "guest_Voronoi_volume_A3": 18.7, "largest_move_of_the_host_A": 0.38, "guest_Bader_charge_e": 1.31, "segregation_energy_eV": -0.52}}, {"form": "in place of Mo, 3.7 Å from the plane", "such_places_per_nm2": 2.25, "r²SCAN": {"site_without_the_guest": {"neighbours": "14 Mo at a mean 2.92 Å", "Voronoi_volume_A3": 16.0}, "guest_to_neighbours_A": {"Mo": [2.77, 2.77, 2.78, 2.78, 2.84, 2.85, 2.88, 2.89, 3.06, 3.11, 3.16, 3.16, 3.2, 3.2]}, "guest_Voronoi_volume_A3": 16.8, "largest_move_of_the_host_A": 0.13, "guest_Bader_charge_e": 1.23, "segregation_energy_eV": -0.13}}, {"form": "in place of Mo, 3.7 Å from the plane", "such_places_per_nm2": 2.25, "r²SCAN": {"site_without_the_guest": {"neighbours": "14 Mo at a mean 2.92 Å", "Voronoi_volume_A3": 15.9}, "guest_to_neighbours_A": {"Mo": [2.77, 2.77, 2.78, 2.78, 2.83, 2.86, 2.88, 2.9, 3.06, 3.1, 3.16, 3.16, 3.2, 3.21]}, "guest_Voronoi_volume_A3": 16.8, "largest_move_of_the_host_A": 0.41, "guest_Bader_charge_e": 1.23, "segregation_energy_eV": -0.11}}, {"form": "in place of Mo, 2.5 Å from the plane (the tightest site)", "such_places_per_nm2": 2.25, "r²SCAN": {"site_without_the_guest": {"neighbours": "13 Mo at a mean 2.85 Å", "Voronoi_volume_A3": 15.2}, "guest_to_neighbours_A": {"Mo": [2.69, 2.79, 2.8, 2.82, 2.83, 2.83, 2.83, 3.02, 3.14, 3.19, 3.19, 3.24, 3.36]}, "guest_Voronoi_volume_A3": 17.5, "largest_move_of_the_host_A": 1.36, "guest_Bader_charge_e": 1.16, "segregation_energy_eV": 0.08}}], "lowest_form": {"segregation_energy_eV": {"r²SCAN": -0.57, "PBEsol": -0.51, "RPBE": -0.55}, "agreement": "The methods agree on the sign. In r²SCAN, PBEsol and RPBE the boundary binds the guest. They span 0.06 eV, or 11% of the largest."}, "cohesion": {"method": "The cell is parted at the weakest cut that was found for the clean boundary (others may be as weak) by 13 Å of vacuum, with a dipole correction, and relaxed. The change in the work of separation is the guest's energy on the faces less that in its lowest form at the boundary (Rice and Wang's measure), so a positive one strengthens it and a negative one embrittles it. This is ideal brittle parting, with no plasticity, and it matters only as far as the guest gathers there. r²SCAN relaxed 7 of the potential's forms on the faces. Some places that would also draw an added Mo atom out of the perfect crystal aren't counted for an added guest.", "lab_check": "This sort passed its lab check, of the sign of a guest's effect on cohesion in metals. Most of those measurements are loose, and the size of the change is unchecked.", "with_the_guest_in_its_lowest_form_on_or_just_under_either_face": {"form": "in place of Mo, 0.4 Å beneath the outermost plane of a face, though open to the vacuum", "r²SCAN": {"site_without_the_guest": {"neighbours": "5 Mo at a mean 2.64 Å"}, "guest_off_that_site_A": 0.34, "guest_to_neighbours_A": {"Mo": [2.76, 2.76, 2.84, 2.84, 3.17, 3.17, 3.21, 3.22]}, "largest_move_of_the_host_A": 0.08, "guest_Bader_charge_e": 0.91, "change_in_work_function_eV": -0.1, "segregation_energy_eV": -0.83}, "change_in_work_of_separation_eV_per_guest": {"r²SCAN": -0.26, "PBEsol": -0.39, "RPBE": -0.24}, "at_this_coverage": {"r²SCAN": {"J_m2": -0.05, "percent_of_the_clean_work": -1.0}}, "agreement": "The methods agree on the sign. In r²SCAN, PBEsol and RPBE it lowers the work of separation of the boundary. They span 0.15 eV, or 38% of the largest."}, "with_the_guest_left_where_that_cut_finds_it": {"form": "in place of Mo, 1.0 Å beneath the outermost plane of a face, though open to the vacuum", "r²SCAN": {"site_without_the_guest": {"neighbours": "10 Mo at a mean 2.86 Å"}, "guest_off_that_site_A": 0.33, "guest_to_neighbours_A": {"Mo": [2.82, 2.82, 2.83, 2.83, 2.93, 2.93, 3.14, 3.14, 3.26, 3.32]}, "largest_move_of_the_host_A": 0.11, "guest_Bader_charge_e": 1.06, "change_in_work_function_eV": -0.04, "segregation_energy_eV": -0.72}, "change_in_work_of_separation_eV_per_guest": {"r²SCAN": -0.16, "PBEsol": -0.22, "RPBE": -0.14}, "at_this_coverage": {"r²SCAN": {"J_m2": -0.03, "percent_of_the_clean_work": -0.6}}, "agreement": "The methods agree on the sign. In r²SCAN, PBEsol and RPBE it lowers the work of this parting, which isn't the easiest. They span 0.08 eV, or 36% of the largest."}}, "structure": {"about": "The lowest form at the boundary, relaxed in r²SCAN, in Å, from the guest outwards. The boundary is normal to z.", "cell": [[12.603, 0.0, 0.0], [0.0, 7.045, 0.0], [0.0, 0.0, 26.192]], "atoms": "Hf 0.00 0.00 0.00; Mo -1.64 -2.05 -1.03; Mo 1.69 -2.03 -1.09; Mo 1.66 2.32 0.27; Mo -1.61 2.36 0.29; Mo -1.57 0.80 -2.41; Mo 1.61 0.81 -2.43; Mo 1.20 -2.40 1.45; Mo -3.11 0.07 -0.16; Mo 3.15 0.08 -0.19; Mo -1.42 -2.36 1.56; Mo -0.02 2.24 2.34; Mo 1.61 0.11 2.81; Mo -1.64 0.13 2.82; Mo 0.02 -1.27 -3.11; Mo 0.02 2.92 -1.74; Mo -0.02 -1.95 3.76; Mo 3.12 2.28 2.34; Mo 3.69 -2.34 1.19; Mo -3.14 2.29 2.34; Mo -3.13 -1.28 -3.15; Mo -3.16 2.94 -1.77; Mo 3.17 -1.28 -3.17; Mo -3.91 -2.25 1.27; Mo 3.20 2.93 -1.79; Mo 0.02 1.53 -4.53; Mo -0.02 0.82 5.04; Mo 3.09 -1.98 3.68; Mo -4.73 -1.98 -1.18; Mo 4.76 2.24 0.24; Mo -4.75 2.28 0.25; Mo -3.16 -1.97 3.74; Mo 4.76 -1.98 -1.20; Mo -1.55 -3.41 -3.84; Mo -4.72 0.80 -2.45; Mo 1.59 -3.41 -3.86; Mo 4.75 0.80 -2.46; Mo 4.75 0.03 2.70; Mo 1.53 2.94 4.37; Mo -1.55 -0.59 -5.23; Mo -4.78 0.06 2.72; Mo -1.58 2.95 4.38; Mo 1.60 -0.59 -5.25; Mo -3.13 1.52 -4.54; Mo 3.17 1.52 -4.56; Mo 3.13 0.80 5.00; Mo -3.17 0.81 5.02; Mo 1.56 -1.28 5.75; Mo -1.59 -1.27 5.76; Mo -6.27 0.12 -0.22; Mo 0.02 -2.69 -5.95; Mo 6.22 -2.35 0.98; Mo -4.71 -3.42 -3.90; Mo 4.70 2.94 4.33; Mo 4.75 -3.42 -3.92; Mo -4.73 2.94 4.34; Mo 6.30 2.32 2.30; Mo -4.71 -0.59 -5.29; Mo 4.74 -0.59 -5.31; Mo -1.56 2.25 -6.62; Mo -6.28 -1.28 -3.19; Mo -6.29 2.93 -1.81; Mo 1.59 2.24 -6.64; Mo -3.13 -2.69 -5.97; Mo 3.17 -2.70 -5.99; Mo -0.02 -3.41 6.49; Mo 0.02 0.11 -7.34; Mo 1.55 1.52 7.14; Mo -1.60 1.53 7.15; Mo 6.29 -2.00 3.56; Mo 4.71 -1.27 5.70; Mo -4.75 -1.27 5.71; Mo -0.02 -0.58 7.88; Mo 3.13 -3.41 6.43; Mo -6.28 1.52 -4.59; Mo -3.17 -3.41 6.46; Mo -3.14 0.11 -7.36; Mo 6.28 0.80 4.95; Mo 3.18 0.10 -7.39; Mo 3.13 -0.58 7.83; Mo -1.55 -1.98 -8.07; Mo -4.71 2.25 -6.68; Mo 1.60 -1.98 -8.09; Mo -3.17 -0.58 7.85; Mo 4.74 2.24 -6.71; Mo 4.71 1.53 7.11; Mo -4.75 1.53 7.12; Mo -6.28 -2.69 -6.00; Mo 1.56 -2.69 8.56; Mo -1.59 -2.69 8.58; Mo 0.01 2.94 -8.72; Mo -1.56 0.80 -9.33; Mo 1.58 0.81 -9.36; Mo -0.02 2.25 9.28; Mo -4.71 -1.97 -8.12; Mo 6.28 -3.41 6.40; Mo 4.75 -1.96 -8.15; Mo -6.28 0.11 -7.41; Mo -3.11 2.95 -8.74; Mo 3.16 2.94 -8.77; Mo 3.13 2.25 9.21; Mo -3.17 2.25 9.25; Mo 6.28 -0.58 7.80; Mo 1.55 0.11 9.96; Mo 4.71 -2.69 8.52; Mo -1.59 0.11 9.98; Mo -4.75 -2.68 8.54; Mo 0.04 -1.28 -10.30; Mo -4.66 0.82 -9.45; Mo 4.73 0.83 -9.54; Mo -3.16 -1.26 -10.33; Mo -0.02 -1.96 10.72; Mo 3.20 -1.23 -10.38; Mo 4.71 0.11 9.92; Mo -4.74 0.11 9.94; Mo -6.27 2.94 -8.78; Mo 3.13 -1.97 10.66; Mo -3.17 -1.96 10.68; Mo 6.28 2.25 9.19; Mo -1.55 -3.41 -10.76; Mo 1.56 -3.45 -10.77; Mo -0.12 1.18 -11.52; Mo 1.57 2.94 11.34; Mo -1.60 2.94 11.36; Mo -2.69 1.18 -11.68; Mo 2.36 1.09 -11.81; Mo -0.01 0.84 12.11; Mo 6.29 -1.19 -10.40; Mo -4.68 -3.45 -10.78; Mo 4.72 -3.48 -10.80; Mo 3.15 0.81 11.93; Mo -3.22 0.82 12.01; Mo 6.28 -1.97 10.64; Mo 4.72 2.94 11.29; Mo -4.76 2.95 11.31; Mo -5.19 1.18 -11.94; Mo 4.85 1.18 -12.10; Mo 1.52 -1.23 12.95; Mo -1.57 -1.19 12.98; Mo 0.00 -3.48 -12.82; Mo 6.28 0.80 11.90; Mo -3.19 -3.45 -12.84; Mo 3.17 -3.45 -12.85; Mo 4.69 -1.28 12.87; Mo -4.71 -1.26 12.91; Mo 6.28 -3.41 -12.86"}, "run_times": ["relaxations with the learned potential PET-MAD, which propose the guest's sites, 3 runs (128 to 146 atoms): 98 to 219 s each on 16 vCPUs (AMD EPYC, Intel Xeon).", "r²SCAN relaxation, 14 runs (128 to 146 atoms): 177 to 1,996 s each on 8 vCPUs (AMD EPYC, AMD EPYC 9755, Intel Xeon).", "r²SCAN single point, with a search for lower electronic states, in the DFT code (128 atoms): 340 s on 16 vCPUs (AMD EPYC).", "r²SCAN single point, with a search for lower electronic states, in the DFT code, 12 runs (128 to 146 atoms): 34 to 80 s each on one H100.", "PBEsol stresses of the perfect crystal, for its lattice, in the DFT code (1 atoms): 5 s on 16 vCPUs (AMD EPYC).", "PBEsol single point, with a search for lower electronic states, in the DFT code, 4 runs (128 to 146 atoms): 22 to 33 s each on one H100.", "PBEsol single point, with a search for lower electronic states, in the DFT code (128 atoms): 144 s on 16 vCPUs (AMD EPYC).", "RPBE stresses of the perfect crystal, for its lattice, in the DFT code (1 atoms): 4 s on 16 vCPUs (AMD EPYC).", "RPBE single point, with a search for lower electronic states, in the DFT code, 4 runs (128 to 146 atoms): 16 to 37 s each on one H100.", "RPBE single point, with a search for lower electronic states, in the DFT code (128 atoms): 100 s on 16 vCPUs (AMD EPYC).", "r²SCAN single point, with a search for lower electronic states, in the DFT code (146 atoms): 43 s on one H200.", "PBEsol single point, with a search for lower electronic states, in the DFT code, 2 runs (146 atoms): 21 to 32 s each on one H200.", "RPBE single point, with a search for lower electronic states, in the DFT code, 2 runs (146 atoms): 25 to 26 s each on one H200.", "r²SCAN relaxation (146 atoms): 13 s on one H200.", "r²SCAN relaxation, 8 runs (146 to 147 atoms): 16 to 24 s each on one H100."]}